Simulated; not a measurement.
{"series": "Clusters of 6 atoms on α-cristobalite SiO₂(101) with 2.4 OSiMe₃ and 2.4 OH per nm²", "what_changes": "the metal", "about": "These values are gathered from the members' own records, and the series may have further members that aren't given here. A pair of members is compared in the methods that have both. The methods disagree on it if two put it in opposite orders, each by more than any stated margin, and it's otherwise too close to tell if one is within that margin. Signs are counted likewise. A percentage is null where the mean size is within the margin. Agreement between methods doesn't show that they're right.", "quantities": [{"quantity": "binding per atom, against lone adatoms, in eV", "methods_and_checks": ["Slab DFT in our DFT code, on the lowest flat and heaped clusters that a search with learned potentials and DFT found. Each semilocal method relaxed those, and any hybrid's or VASP's values are single points. A positive binding is a gain. One that breaks or much stretches a bond of the slab counts as reacted, and is used only where no other was found, or where most clusters react. A cluster is heaped if an atom sits on top of others, or stands over 1.2 Å above one and clearly further from the slab, so an upright one counts. Any other is called flat, and can be tilted, puckered or even three-dimensional. Either may be a saddle. This method missed our own marks against measurements. In r²SCAN+rVV10, dimers' binding on metals had a median error of 47% (0.09 eV; always guessing the measured median gives 34%), too strong in 6 of 14, with the right sign in 10 of 11 changes over 0.1 eV. Lone atoms' binding, nearly all on metals, had a median error of 26% (0.53 eV; always guessing the measured median gives 15%), too strong in 21 of 26, with the right sign in 48 of 62 changes over 0.1 eV. Whether the flat cluster of six is the lower gave the observed wetting in 50 of 59 pairs, and wrongly said 'wets' in 9 and 'does not wet' in 0, while guessing that metals alone are wetted gets 50. No nitride, silica or passivated face was among these. The search can miss a form's lowest cluster, and the slab, its mesh or a sheet's cell can be too small. A search of twice the effort from another seed, on 25 random pairs whose surface mostly stays intact, ended over 0.1 eV lower for 8 of 129 structures and as much higher for 1 (by at most 1.2 eV, or 11% of that one's binding against free atoms). It found 6 forms that the first hadn't, and missed 3. With a denser mesh (and a metal one layer thicker) or a wider sheet, the binding per atom of 12 clusters of four against free atoms moved by at most 0.09 eV (2%). Heaped less flat moved by at most 0.11 eV (10% of its mean size), but for one case whose new search missed the lowest heap, by 2.0 eV."], "members": [{"member": "Ag", "note": "In r²SCAN+rVV10 the lone adatom has sunk into the surface, while 3 of the 6 atoms of the cluster that the energies use lie over 1.5 Å higher. So its bindings against lone adatoms include the cost of bringing those up, and don't say how atoms bind when they meet on top of the surface. Its flat form's atoms differ in height by 1.5 Å, so that form isn't a level layer. Its own record lists doubts.", "r²SCAN+rVV10": 1.37, "PBEsol": 1.52, "rev-vdW-DF2": 1.28, "HSE06+D3(BJ)": 1.15}, {"member": "Al", "note": "In r²SCAN+rVV10 the lone adatom has sunk into the surface, while 4 of the 6 atoms of the cluster that the energies use lie over 1.5 Å higher. So its bindings against lone adatoms include the cost of bringing those up, and don't say how atoms bind when they meet on top of the surface. Its flat form's atoms differ in height by 1.0 Å, so that form isn't a level layer. Its heaped form reaches 3.6 Å deeper than the flat one, into the surface or a hollow of it, and so isn't a mound on top. A reacted structure lies 3.7 eV lower in r²SCAN+rVV10. Its own record lists doubts.", "r²SCAN+rVV10": 1.36, "PBEsol": 1.48, "rev-vdW-DF2": 1.19, "HSE06+D3(BJ)": 1.14}, {"member": "Au", "note": "In r²SCAN+rVV10 the lone adatom has sunk into the surface, while 3 of the 6 atoms of the cluster that the energies use lie over 1.5 Å higher. So its bindings against lone adatoms include the cost of bringing those up, and don't say how atoms bind when they meet on top of the surface. Its flat form's atoms differ in height by 1.5 Å, so that form isn't a level layer. Its own record lists doubts.", "r²SCAN+rVV10": 1.76, "PBEsol": 1.92, "rev-vdW-DF2": 1.71, "HSE06+D3(BJ)": 1.65}, {"member": "Co", "note": "In r²SCAN+rVV10 the lone adatom has sunk into the surface, while 3 of the 6 atoms of the cluster that the energies use lie over 1.5 Å higher. So its bindings against lone adatoms include the cost of bringing those up, and don't say how atoms bind when they meet on top of the surface. Its flat form's atoms differ in height by 1.1 Å, so that form isn't a level layer. A reacted structure lies 2.0 eV lower in r²SCAN+rVV10. Its own record lists doubts.", "r²SCAN+rVV10": 1.82, "PBEsol": 2.72, "rev-vdW-DF2": 2.35, "HSE06+D3(BJ)": 1.14}, {"member": "Cu", "note": "In r²SCAN+rVV10 the lone adatom has sunk into the surface, while 4 of the 6 atoms of the cluster that the energies use lie over 1.5 Å higher. So its bindings against lone adatoms include the cost of bringing those up, and don't say how atoms bind when they meet on top of the surface. Its own record lists doubts.", "r²SCAN+rVV10": 1.7, "PBEsol": 1.84, "rev-vdW-DF2": 1.62, "HSE06+D3(BJ)": 1.51}, {"member": "Fe", "note": "In r²SCAN+rVV10 the lone adatom has sunk into the surface, while 4 of the 6 atoms of the cluster that the energies use lie over 1.5 Å higher. So its bindings against lone adatoms include the cost of bringing those up, and don't say how atoms bind when they meet on top of the surface. A reacted structure lies 2.8 eV lower in r²SCAN+rVV10. Its own record lists doubts.", "r²SCAN+rVV10": 1.89, "PBEsol": 2.54, "rev-vdW-DF2": 2.21, "HSE06+D3(BJ)": 1.23}, {"member": "In", "note": "In r²SCAN+rVV10 the lone adatom has sunk into the surface, while 5 of the 6 atoms of the cluster that the energies use lie over 1.5 Å higher. So its bindings against lone adatoms include the cost of bringing those up, and don't say how atoms bind when they meet on top of the surface. Its heaped form reaches 3.1 Å deeper than the flat one, into the surface or a hollow of it, and so isn't a mound on top. Its own record lists doubts.", "r²SCAN+rVV10": 1.04, "PBEsol": 1.24, "rev-vdW-DF2": 1.04, "HSE06+D3(BJ)": 0.84}, {"member": "Ir", "note": "Its flat form's atoms differ in height by 1.1 Å, so that form isn't a level layer. A reacted structure lies 1.4 eV lower in r²SCAN+rVV10. Its own record lists doubts.", "r²SCAN+rVV10": 2.51, "rev-vdW-DF2": 2.6, "HSE06+D3(BJ)": 2.19}, {"member": "Mg", "note": "In r²SCAN+rVV10 the lone adatom has sunk into the surface, while 5 of the 6 atoms of the cluster that the energies use lie over 1.5 Å higher. So its bindings against lone adatoms include the cost of bringing those up, and don't say how atoms bind when they meet on top of the surface. Its flat form's atoms differ in height by 1.4 Å, so that form isn't a level layer. Its heaped form reaches 3.6 Å deeper than the flat one, into the surface or a hollow of it, and so isn't a mound on top. A reacted structure lies 3.7 eV lower in r²SCAN+rVV10. Its own record lists doubts.", "r²SCAN+rVV10": 0.45, "PBEsol": 0.46, "rev-vdW-DF2": 0.24, "HSE06+D3(BJ)": 0.13}, {"member": "Mn", "note": "In r²SCAN+rVV10 the lone adatom has sunk into the surface, while 3 of the 6 atoms of the cluster that the energies use lie over 1.5 Å higher. So its bindings against lone adatoms include the cost of bringing those up, and don't say how atoms bind when they meet on top of the surface. A reacted structure lies 1.7 eV lower in r²SCAN+rVV10. Its own record lists doubts.", "r²SCAN+rVV10": 1.12, "PBEsol": 1.66, "rev-vdW-DF2": 1.33, "HSE06+D3(BJ)": 0.5}, {"member": "Mo", "note": "In r²SCAN+rVV10 the lone adatom has sunk into the surface, while 3 of the 6 atoms of the cluster that the energies use lie over 1.5 Å higher. So its bindings against lone adatoms include the cost of bringing those up, and don't say how atoms bind when they meet on top of the surface. A reacted structure lies 2.1 eV lower in r²SCAN+rVV10. Its own record lists doubts.", "r²SCAN+rVV10": 2.51, "PBEsol": 3.89, "rev-vdW-DF2": 3.44, "HSE06+D3(BJ)": 2.16}, {"member": "Nb", "note": "Its flat form's atoms differ in height by 1.3 Å, so that form isn't a level layer. A reacted structure lies 4.3 eV lower in r²SCAN+rVV10. Its own record lists doubts.", "r²SCAN+rVV10": 3.04, "PBEsol": 4.06, "rev-vdW-DF2": 3.71, "HSE06+D3(BJ)": 2.94}, {"member": "Ni", "note": "In r²SCAN+rVV10 the lone adatom has sunk into the surface, while 3 of the 6 atoms of the cluster that the energies use lie over 1.5 Å higher. So its bindings against lone adatoms include the cost of bringing those up, and don't say how atoms bind when they meet on top of the surface. Its flat form's atoms differ in height by 1.2 Å, so that form isn't a level layer. A reacted structure lies 2.0 eV lower in r²SCAN+rVV10. Its own record lists doubts.", "r²SCAN+rVV10": 1.17, "PBEsol": 0.91, "rev-vdW-DF2": 1.05, "HSE06+D3(BJ)": 1.06}, {"member": "Pd", "note": "Its flat form's atoms differ in height by 1.0 Å, so that form isn't a level layer. Its own record lists doubts.", "r²SCAN+rVV10": 0.72, "PBEsol": 0.57, "rev-vdW-DF2": 0.72, "HSE06+D3(BJ)": 0.56}, {"member": "Re", "note": "In r²SCAN+rVV10 the lone adatom has sunk into the surface, while 5 of the 6 atoms of the cluster that the energies use lie over 1.5 Å higher. So its bindings against lone adatoms include the cost of bringing those up, and don't say how atoms bind when they meet on top of the surface. A reacted structure lies 2.7 eV lower in r²SCAN+rVV10. Its own record lists doubts.", "r²SCAN+rVV10": 4.0, "PBEsol": 5.03, "rev-vdW-DF2": 4.43, "HSE06+D3(BJ)": 3.33}, {"member": "Rh", "note": "In r²SCAN+rVV10 the lone adatom has sunk into the surface, while 3 of the 6 atoms of the cluster that the energies use lie over 1.5 Å higher. So its bindings against lone adatoms include the cost of bringing those up, and don't say how atoms bind when they meet on top of the surface. Its flat form's atoms differ in height by 1.5 Å, so that form isn't a level layer. A reacted structure lies 0.8 eV lower in r²SCAN+rVV10. Its own record lists doubts.", "r²SCAN+rVV10": 1.5, "PBEsol": 1.45, "rev-vdW-DF2": 1.65, "HSE06+D3(BJ)": 1.2}, {"member": "Ru", "note": "Its own record lists doubts.", "r²SCAN+rVV10": 2.69, "PBEsol": 2.85, "rev-vdW-DF2": 3.07, "HSE06+D3(BJ)": 2.21}, {"member": "Sb", "note": "In r²SCAN+rVV10 the lone adatom has sunk into the surface, while 5 of the 6 atoms of the cluster that the energies use lie over 1.5 Å higher. So its bindings against lone adatoms include the cost of bringing those up, and don't say how atoms bind when they meet on top of the surface. Its flat form's atoms differ in height by 2.2 Å, so that form isn't a level layer. Its heaped form reaches 1.8 Å deeper than the flat one, into the surface or a hollow of it, and so isn't a mound on top. Its own record lists doubts.", "r²SCAN+rVV10": 2.08, "PBEsol": 2.58, "rev-vdW-DF2": 2.23, "HSE06+D3(BJ)": 2.05}, {"member": "Sn", "note": "In r²SCAN+rVV10 the lone adatom has sunk into the surface, while 6 of the 6 atoms of the cluster that the energies use lie over 1.5 Å higher. So its bindings against lone adatoms include the cost of bringing those up, and don't say how atoms bind when they meet on top of the surface. Its flat form's atoms differ in height by 1.1 Å, so that form isn't a level layer. Its own record lists doubts.", "r²SCAN+rVV10": 2.07, "PBEsol": 2.38, "rev-vdW-DF2": 2.11, "HSE06+D3(BJ)": 1.97}, {"member": "Ta", "note": "A reacted structure lies 5.9 eV lower in r²SCAN+rVV10. Its own record lists doubts.", "r²SCAN+rVV10": 4.29, "PBEsol": 4.98, "rev-vdW-DF2": 4.59, "HSE06+D3(BJ)": 4.08}, {"member": "Ti", "note": "In r²SCAN+rVV10 the lone adatom has sunk into the surface, while 5 of the 6 atoms of the cluster that the energies use lie over 1.5 Å higher. So its bindings against lone adatoms include the cost of bringing those up, and don't say how atoms bind when they meet on top of the surface. Its flat form's atoms differ in height by 0.9 Å, so that form isn't a level layer. A reacted structure lies 9.1 eV lower in r²SCAN+rVV10. Its own record lists doubts.", "r²SCAN+rVV10": 1.76, "PBEsol": 2.5, "rev-vdW-DF2": 2.3, "HSE06+D3(BJ)": 1.63}, {"member": "W", "note": "In r²SCAN+rVV10 the lone adatom has sunk into the surface, while 3 of the 6 atoms of the cluster that the energies use lie over 1.5 Å higher. So its bindings against lone adatoms include the cost of bringing those up, and don't say how atoms bind when they meet on top of the surface. A reacted structure lies 3.3 eV lower in r²SCAN+rVV10. Its own record lists doubts.", "r²SCAN+rVV10": 4.12, "PBEsol": 5.2, "rev-vdW-DF2": 4.76, "HSE06+D3(BJ)": 3.8}, {"member": "Zn", "note": "In r²SCAN+rVV10 the lone adatom has sunk into the surface, while 5 of the 6 atoms of the cluster that the energies use lie over 1.5 Å higher. So its bindings against lone adatoms include the cost of bringing those up, and don't say how atoms bind when they meet on top of the surface. Its flat form's atoms differ in height by 2.7 Å, so that form isn't a level layer. Its heaped form reaches 2.4 Å deeper than the flat one, into the surface or a hollow of it, and so isn't a mound on top. Its own record lists doubts.", "r²SCAN+rVV10": 0.26, "PBEsol": 0.36, "rev-vdW-DF2": 0.1, "HSE06+D3(BJ)": 0.0}], "agreement": {"margin": 0.04, "all methods": {"on_each_member's_sign": {"agree": 22, "disagree": 0, "too_close_to_tell": 1}, "on_each_pair's_order": {"agree": 218, "disagree": 24, "too_close_to_tell": 11}}, "rev-vdW-DF2 against r²SCAN+rVV10": {"on_each_member's_sign": {"agree": 23, "disagree": 0}, "on_each_pair's_order": {"agree": 234, "disagree": 12, "too_close_to_tell": 7}, "mean_difference": 0.196, "mean_absolute_difference_as_percent_of_the_mean_size": 13.8, "mean_absolute_difference_in_changes_between_members_as_percent_of_their_mean_size": 29.1}, "HSE06+D3(BJ) against r²SCAN+rVV10": {"on_each_member's_sign": {"agree": 22, "disagree": 0, "too_close_to_tell": 1}, "on_each_pair's_order": {"agree": 236, "disagree": 9, "too_close_to_tell": 8}, "mean_difference": -0.294, "mean_absolute_difference_as_percent_of_the_mean_size": 14.9, "mean_absolute_difference_in_changes_between_members_as_percent_of_their_mean_size": 17.8}, "PBEsol against r²SCAN+rVV10": {"on_each_member's_sign": {"agree": 22, "disagree": 0}, "on_each_pair's_order": {"agree": 211, "disagree": 14, "too_close_to_tell": 6}, "mean_difference": 0.428, "mean_absolute_difference_as_percent_of_the_mean_size": 24.2, "mean_absolute_difference_in_changes_between_members_as_percent_of_their_mean_size": 41.5}}}, {"quantity": "energy per atom over the bulk metal, in eV", "methods_and_checks": ["Slab DFT in our DFT code, on the lowest flat and heaped clusters that a search with learned potentials and DFT found. Each semilocal method relaxed those, and any hybrid's or VASP's values are single points. A positive binding is a gain. One that breaks or much stretches a bond of the slab counts as reacted, and is used only where no other was found, or where most clusters react. A cluster is heaped if an atom sits on top of others, or stands over 1.2 Å above one and clearly further from the slab, so an upright one counts. Any other is called flat, and can be tilted, puckered or even three-dimensional. Either may be a saddle. This method missed our own marks against measurements. In r²SCAN+rVV10, dimers' binding on metals had a median error of 47% (0.09 eV; always guessing the measured median gives 34%), too strong in 6 of 14, with the right sign in 10 of 11 changes over 0.1 eV. Lone atoms' binding, nearly all on metals, had a median error of 26% (0.53 eV; always guessing the measured median gives 15%), too strong in 21 of 26, with the right sign in 48 of 62 changes over 0.1 eV. Whether the flat cluster of six is the lower gave the observed wetting in 50 of 59 pairs, and wrongly said 'wets' in 9 and 'does not wet' in 0, while guessing that metals alone are wetted gets 50. No nitride, silica or passivated face was among these. The search can miss a form's lowest cluster, and the slab, its mesh or a sheet's cell can be too small. A search of twice the effort from another seed, on 25 random pairs whose surface mostly stays intact, ended over 0.1 eV lower for 8 of 129 structures and as much higher for 1 (by at most 1.2 eV, or 11% of that one's binding against free atoms). It found 6 forms that the first hadn't, and missed 3. With a denser mesh (and a metal one layer thicker) or a wider sheet, the binding per atom of 12 clusters of four against free atoms moved by at most 0.09 eV (2%). Heaped less flat moved by at most 0.11 eV (10% of its mean size), but for one case whose new search missed the lowest heap, by 2.0 eV."], "members": [{"member": "Ag", "note": "Its flat form's atoms differ in height by 1.5 Å, so that form isn't a level layer. Its own record lists doubts.", "r²SCAN+rVV10": 1.35, "PBEsol": 1.35, "rev-vdW-DF2": 1.17}, {"member": "Al", "note": "Its flat form's atoms differ in height by 1.0 Å, so that form isn't a level layer. Its heaped form reaches 3.6 Å deeper than the flat one, into the surface or a hollow of it, and so isn't a mound on top. A reacted structure lies 3.7 eV lower in r²SCAN+rVV10. Its own record lists doubts.", "r²SCAN+rVV10": 1.57, "PBEsol": 1.57, "rev-vdW-DF2": 1.37}, {"member": "Au", "note": "Its flat form's atoms differ in height by 1.5 Å, so that form isn't a level layer. Its own record lists doubts.", "r²SCAN+rVV10": 1.37, "PBEsol": 1.39, "rev-vdW-DF2": 1.21}, {"member": "Co", "note": "Its flat form's atoms differ in height by 1.1 Å, so that form isn't a level layer. A reacted structure lies 2.0 eV lower in r²SCAN+rVV10. Its own record lists doubts.", "r²SCAN+rVV10": 2.27, "PBEsol": 2.41, "rev-vdW-DF2": 2.24}, {"member": "Cu", "note": "Its own record lists doubts.", "r²SCAN+rVV10": 1.72, "PBEsol": 1.67, "rev-vdW-DF2": 1.51}, {"member": "Fe", "note": "A reacted structure lies 2.8 eV lower in r²SCAN+rVV10. Its own record lists doubts.", "r²SCAN+rVV10": 2.26, "PBEsol": 2.46, "rev-vdW-DF2": 2.26}, {"member": "Ir", "note": "Its flat form's atoms differ in height by 1.1 Å, so that form isn't a level layer. A reacted structure lies 1.4 eV lower in r²SCAN+rVV10. Its own record lists doubts.", "r²SCAN+rVV10": 3.22, "rev-vdW-DF2": 3.15}, {"member": "Mg", "note": "Its flat form's atoms differ in height by 1.4 Å, so that form isn't a level layer. Its heaped form reaches 3.6 Å deeper than the flat one, into the surface or a hollow of it, and so isn't a mound on top. A reacted structure lies 3.7 eV lower in r²SCAN+rVV10. Its own record lists doubts.", "r²SCAN+rVV10": 1.2, "PBEsol": 1.14, "rev-vdW-DF2": 0.97}, {"member": "Mo", "note": "A reacted structure lies 2.1 eV lower in r²SCAN+rVV10. Its own record lists doubts.", "r²SCAN+rVV10": 3.04, "PBEsol": 2.98, "rev-vdW-DF2": 2.91}, {"member": "Nb", "note": "Its flat form's atoms differ in height by 1.3 Å, so that form isn't a level layer. A reacted structure lies 4.3 eV lower in r²SCAN+rVV10. Its own record lists doubts.", "r²SCAN+rVV10": 2.7, "PBEsol": 2.7, "rev-vdW-DF2": 2.63}, {"member": "Ni", "note": "Its flat form's atoms differ in height by 1.2 Å, so that form isn't a level layer. A reacted structure lies 2.0 eV lower in r²SCAN+rVV10. Its own record lists doubts.", "r²SCAN+rVV10": 2.14, "PBEsol": 2.14, "rev-vdW-DF2": 2.05}, {"member": "Pd", "note": "Its flat form's atoms differ in height by 1.0 Å, so that form isn't a level layer. Its own record lists doubts.", "r²SCAN+rVV10": 1.83, "PBEsol": 1.85, "rev-vdW-DF2": 1.76}, {"member": "Re", "note": "A reacted structure lies 2.7 eV lower in r²SCAN+rVV10. Its own record lists doubts.", "r²SCAN+rVV10": 3.51, "PBEsol": 3.51, "rev-vdW-DF2": 3.38}, {"member": "Rh", "note": "Its flat form's atoms differ in height by 1.5 Å, so that form isn't a level layer. A reacted structure lies 0.8 eV lower in r²SCAN+rVV10. Its own record lists doubts.", "r²SCAN+rVV10": 2.53, "PBEsol": 2.67, "rev-vdW-DF2": 2.56}, {"member": "Ru", "note": "Its own record lists doubts.", "r²SCAN+rVV10": 3.07, "PBEsol": 3.19, "rev-vdW-DF2": 3.03}, {"member": "Ta", "note": "A reacted structure lies 5.9 eV lower in r²SCAN+rVV10. Its own record lists doubts.", "r²SCAN+rVV10": 3.18, "PBEsol": 3.11, "rev-vdW-DF2": 3.0}, {"member": "Ti", "note": "Its flat form's atoms differ in height by 0.9 Å, so that form isn't a level layer. A reacted structure lies 9.1 eV lower in r²SCAN+rVV10. Its own record lists doubts.", "r²SCAN+rVV10": 2.34, "PBEsol": 2.31, "rev-vdW-DF2": 2.23}, {"member": "W", "note": "A reacted structure lies 3.3 eV lower in r²SCAN+rVV10. Its own record lists doubts.", "r²SCAN+rVV10": 3.7, "PBEsol": 3.59, "rev-vdW-DF2": 3.49}, {"member": "Zn", "note": "Its flat form's atoms differ in height by 2.7 Å, so that form isn't a level layer. Its heaped form reaches 2.4 Å deeper than the flat one, into the surface or a hollow of it, and so isn't a mound on top. Its own record lists doubts.", "r²SCAN+rVV10": 1.2, "PBEsol": 1.16, "rev-vdW-DF2": 0.83}], "agreement": {"margin": 0.04, "all methods": {"on_each_member's_sign": {"agree": 19, "disagree": 0}, "on_each_pair's_order": {"agree": 162, "disagree": 3, "too_close_to_tell": 6}}, "rev-vdW-DF2 against r²SCAN+rVV10": {"on_each_member's_sign": {"agree": 19, "disagree": 0}, "on_each_pair's_order": {"agree": 163, "disagree": 0, "too_close_to_tell": 8}, "mean_difference": -0.129, "mean_absolute_difference_as_percent_of_the_mean_size": 5.7, "mean_absolute_difference_in_changes_between_members_as_percent_of_their_mean_size": 11.5}, "PBEsol against r²SCAN+rVV10": {"on_each_member's_sign": {"agree": 18, "disagree": 0}, "on_each_pair's_order": {"agree": 145, "disagree": 3, "too_close_to_tell": 5}, "mean_difference": 0.0122, "mean_absolute_difference_as_percent_of_the_mean_size": 2.6, "mean_absolute_difference_in_changes_between_members_as_percent_of_their_mean_size": 9.9}}}, {"quantity": "heaped less flat, for the whole cluster (positive if flat is lower), in eV", "methods_and_checks": ["Slab DFT in our DFT code, on the lowest flat and heaped clusters that a search with learned potentials and DFT found. Each semilocal method relaxed those, and any hybrid's or VASP's values are single points. A positive binding is a gain. One that breaks or much stretches a bond of the slab counts as reacted, and is used only where no other was found, or where most clusters react. A cluster is heaped if an atom sits on top of others, or stands over 1.2 Å above one and clearly further from the slab, so an upright one counts. Any other is called flat, and can be tilted, puckered or even three-dimensional. Either may be a saddle. This method missed our own marks against measurements. In r²SCAN+rVV10, dimers' binding on metals had a median error of 47% (0.09 eV; always guessing the measured median gives 34%), too strong in 6 of 14, with the right sign in 10 of 11 changes over 0.1 eV. Lone atoms' binding, nearly all on metals, had a median error of 26% (0.53 eV; always guessing the measured median gives 15%), too strong in 21 of 26, with the right sign in 48 of 62 changes over 0.1 eV. Whether the flat cluster of six is the lower gave the observed wetting in 50 of 59 pairs, and wrongly said 'wets' in 9 and 'does not wet' in 0, while guessing that metals alone are wetted gets 50. No nitride, silica or passivated face was among these. The search can miss a form's lowest cluster, and the slab, its mesh or a sheet's cell can be too small. A search of twice the effort from another seed, on 25 random pairs whose surface mostly stays intact, ended over 0.1 eV lower for 8 of 129 structures and as much higher for 1 (by at most 1.2 eV, or 11% of that one's binding against free atoms). It found 6 forms that the first hadn't, and missed 3. With a denser mesh (and a metal one layer thicker) or a wider sheet, the binding per atom of 12 clusters of four against free atoms moved by at most 0.09 eV (2%). Heaped less flat moved by at most 0.11 eV (10% of its mean size), but for one case whose new search missed the lowest heap, by 2.0 eV."], "members": [{"member": "Al", "note": "Its flat form's atoms differ in height by 1.0 Å, so that form isn't a level layer. Its heaped form reaches 3.6 Å deeper than the flat one, into the surface or a hollow of it, and so isn't a mound on top. A reacted structure lies 3.7 eV lower in r²SCAN+rVV10. Its own record lists doubts.", "r²SCAN+rVV10": -1.07, "PBEsol": -0.96, "rev-vdW-DF2": -0.75, "HSE06+D3(BJ)": -1.05}, {"member": "Au", "note": "Its flat form's atoms differ in height by 1.5 Å, so that form isn't a level layer. Its own record lists doubts.", "r²SCAN+rVV10": -0.4, "PBEsol": -0.63, "rev-vdW-DF2": -0.6, "HSE06+D3(BJ)": -0.52}, {"member": "In", "note": "Its heaped form reaches 3.1 Å deeper than the flat one, into the surface or a hollow of it, and so isn't a mound on top. Its own record lists doubts.", "r²SCAN+rVV10": -0.61, "PBEsol": -0.43, "rev-vdW-DF2": -0.45, "HSE06+D3(BJ)": -0.65}, {"member": "Ir", "note": "Its flat form's atoms differ in height by 1.1 Å, so that form isn't a level layer. A reacted structure lies 1.4 eV lower in r²SCAN+rVV10. Its own record lists doubts.", "r²SCAN+rVV10": -1.17, "rev-vdW-DF2": -0.86, "HSE06+D3(BJ)": -1.03}, {"member": "Mg", "note": "Its flat form's atoms differ in height by 1.4 Å, so that form isn't a level layer. Its heaped form reaches 3.6 Å deeper than the flat one, into the surface or a hollow of it, and so isn't a mound on top. A reacted structure lies 3.7 eV lower in r²SCAN+rVV10. Its own record lists doubts.", "r²SCAN+rVV10": -0.99, "PBEsol": -0.87, "rev-vdW-DF2": -0.61, "HSE06+D3(BJ)": -0.8}, {"member": "Nb", "note": "Its flat form's atoms differ in height by 1.3 Å, so that form isn't a level layer. A reacted structure lies 4.3 eV lower in r²SCAN+rVV10. Its own record lists doubts.", "r²SCAN+rVV10": -3.25, "HSE06+D3(BJ)": -3.37}, {"member": "Ni", "note": "Its flat form's atoms differ in height by 1.2 Å, so that form isn't a level layer. A reacted structure lies 2.0 eV lower in r²SCAN+rVV10. Its own record lists doubts.", "r²SCAN+rVV10": -1.2, "PBEsol": -1.29, "rev-vdW-DF2": -1.11, "HSE06+D3(BJ)": -0.96}, {"member": "Pd", "note": "Its flat form's atoms differ in height by 1.0 Å, so that form isn't a level layer. Its own record lists doubts.", "r²SCAN+rVV10": -3.93, "PBEsol": -3.24, "rev-vdW-DF2": -3.81, "HSE06+D3(BJ)": -3.24}, {"member": "Rh", "note": "Its flat form's atoms differ in height by 1.5 Å, so that form isn't a level layer. A reacted structure lies 0.8 eV lower in r²SCAN+rVV10. Its own record lists doubts.", "r²SCAN+rVV10": -1.85, "HSE06+D3(BJ)": -2.2}, {"member": "Sb", "note": "Its flat form's atoms differ in height by 2.2 Å, so that form isn't a level layer. Its heaped form reaches 1.8 Å deeper than the flat one, into the surface or a hollow of it, and so isn't a mound on top. Its own record lists doubts.", "r²SCAN+rVV10": -2.18, "PBEsol": -1.99, "rev-vdW-DF2": -1.92, "HSE06+D3(BJ)": -2.44}, {"member": "Sn", "note": "Its flat form's atoms differ in height by 1.1 Å, so that form isn't a level layer. Its own record lists doubts.", "r²SCAN+rVV10": -1.59, "PBEsol": -1.6, "rev-vdW-DF2": -1.45, "HSE06+D3(BJ)": -1.59}, {"member": "Zn", "note": "Its flat form's atoms differ in height by 2.7 Å, so that form isn't a level layer. Its heaped form reaches 2.4 Å deeper than the flat one, into the surface or a hollow of it, and so isn't a mound on top. Its own record lists doubts.", "r²SCAN+rVV10": -0.58, "PBEsol": -0.38, "rev-vdW-DF2": -0.45, "HSE06+D3(BJ)": -0.56}], "agreement": {"margin": 0.05, "all methods": {"on_each_member's_sign": {"agree": 12, "disagree": 0}, "on_each_pair's_order": {"agree": 58, "disagree": 5, "too_close_to_tell": 3}}, "HSE06+D3(BJ) against r²SCAN+rVV10": {"on_each_member's_sign": {"agree": 12, "disagree": 0}, "on_each_pair's_order": {"agree": 60, "disagree": 2, "too_close_to_tell": 4}, "mean_difference": 0.0342, "mean_absolute_difference_as_percent_of_the_mean_size": 11.6, "mean_absolute_difference_in_changes_between_members_as_percent_of_their_mean_size": 24.6}, "rev-vdW-DF2 against r²SCAN+rVV10": {"on_each_member's_sign": {"agree": 10, "disagree": 0}, "on_each_pair's_order": {"agree": 40, "disagree": 2, "too_close_to_tell": 3}, "mean_difference": 0.171, "mean_absolute_difference_as_percent_of_the_mean_size": 15.4, "mean_absolute_difference_in_changes_between_members_as_percent_of_their_mean_size": 16.9}, "PBEsol against r²SCAN+rVV10": {"on_each_member's_sign": {"agree": 9, "disagree": 0}, "on_each_pair's_order": {"agree": 33, "disagree": 2, "too_close_to_tell": 1}, "mean_difference": 0.129, "mean_absolute_difference_as_percent_of_the_mean_size": 14.5, "mean_absolute_difference_in_changes_between_members_as_percent_of_their_mean_size": 23.8}}}]}